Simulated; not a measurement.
{"formula": "Sc3NTe3", "space_group": "P2_1/c", "property": "band gap", "method": {"name": "HSE06, without phonons or spin–orbit coupling, but for the values that name the coupling", "program": "dft", "known_error": "In our tests on 150 semiconductors to which it gave 1 to 4 eV, HSE06 missed the measured gap by 0.3 eV on average, and was up to about 1 eV too narrow in ionic ones."}, "notes": ["The change that spin–orbit coupling makes to the gap is from HSE06 made self-consistent with it.", "HSE06's band edges weren't searched for again with the coupling, so its gap with that may really be narrower.", "In our tests on 16 gaps under 4 eV, HSE06 with the coupling was 0.2 eV narrower than measured on average, and it can be 1 eV narrower in an ionic crystal.", "Coordinates of k are in the reciprocal axes of the conventional cell."], "caution": "The crystal's structure or ground state is in some doubt; see the notes after the results.", "values": {"band_gap_eV": 1.28, "gap_type": "indirect, but nearly direct", "valence_top_at": "Γ", "conduction_bottom_at": "zone-boundary point k = (0.5, 0, 0)", "least_direct_gap_eV": 1.29, "least_direct_gap_at": "Γ", "band_gap_with_spin_orbit_eV": 1.09, "least_direct_gap_with_spin_orbit_eV": 1.11}, "structure": {"cell": {"a": 7.679, "b": 11.37, "c": 8.217, "beta": 108.58}, "sites": [["Sc", "4e", 0.0963, 0.0227, 0.3664], ["Sc", "4e", 0.2636, 0.7085, 0.1417], ["Sc", "4e", 0.3378, 0.0836, 0.7915], ["N", "4e", 0.1739, 0.5357, 0.1207], ["Te", "4e", 0.0096, 0.2339, 0.6944], ["Te", "4e", 0.2777, 0.5192, 0.5924], ["Te", "4e", 0.4528, 0.2007, 0.523]], "relaxed_in": "r²SCAN", "starting_structure": "a guess, made by putting other elements into another crystal's structure, and relaxing or resizing it with learned potentials"}, "ground_state": {"method": "r²SCAN", "program": "dft", "energy_above_hull_meV_per_atom": 80, "band_gap_eV": 0.85, "band_gap_with_spin_orbit_eV": 0.7, "magnetic_order": "none"}, "notes_on_the_results": {"notes": ["The remaining notes are on the crystal's structure and ground state.", "The ground state's band edges weren't searched for again with spin–orbit coupling, so its gap with that may be too wide."]}, "run_times": {"this_property": ["HSE06 single point with band energies (28 atoms, 20 k-points, bands at 8 k-points): 70 s on 32 vCPUs (Intel Xeon).", "HSE06 single point (28 atoms, 8 k-points): 25 s on 32 vCPUs (Intel Xeon).", "HSE06+SOC single point (28 atoms, 8 k-points): 3.8 min on 32 vCPUs (Intel Xeon).", "Together these used 2.9 vCPU-hours."]}}